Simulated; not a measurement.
{"reaction": "MoHF5 + AlH3 → MoH2F4 + AlH2F", "what": "Exchange of ligands in the gas: F on Mo changes places with H on the Al of AlH3.", "about": "One reaction of two uncharged molecules in the gas. The first is a precursor for atomic layer or chemical vapour deposition, a fragment of one or the product of its earlier exchanges, and the other a co-reactant, etchant, by-product or radical that it may meet. Such reactions run where doses overlap, and are only analogues of those on a surface. The reaction was listed by rule, so the same pair may react faster in another way, and its molecules may never have been made. Each is taken as a monomer, though some, such as BH3 and many of Al's, dimerise. Formulas show which atoms are joined, and no multiple bonds.", "method": {"program": "PySCF 2.15.1, in Gaussian basis sets with density fitting. Elements beyond Kr have scalar-relativistic core potentials, and lighter ones no relativity.", "search": "The learned potential OrbMol-v2 searched each molecule's shapes, conformers and spins. It sought the path from random guesses with the bonds half made, and by drawing the free molecules together, and followed each saddle down on both sides. Isomers of one complex are taken to interconvert freely.", "structures": "The lowest few forms of each molecule and the lowest path's saddles were relaxed in ωB97X-D3(BJ), in def2-TZVP with def2-SVP on C and H. So were that path's intermediates, and the reactants' complex and the deepest one where the potential binds them by over 34 kJ/mol, in one whole spin. That functional also gave the harmonic vibrations (by finite differences), the dipoles, the Mayer bond orders and the Hirshfeld charges, whose free atoms are spherical, spin-restricted Hartree–Fock ones.", "energies": "Single points on those structures in def2-TZVPD, with no counterpoise correction. ωB97M-V is the main method, and each molecule has the spin that is lowest in it. Open shells are unrestricted, and so is a singlet saddle, pair's complex or molecule with a partly filled d shell, where ωB97X-D3(BJ) finds that lower. Those states were tested for stability only in that functional, from which the others start. The d⁰ molecules of Cr, Ru and Os were tested too, unless a doubt says otherwise, but are taken as open shells only where all four functionals prefer that by 8 kJ/mol or more, since exact exchange favours it. Other singlet molecules are restricted and untested. r²SCAN has no exact exchange, and usually puts barriers too low. Spin–orbit coupling is left out, but for the levels of free O, OH and halogen atoms, which are from separate first-order PBE0 runs in our DFT code.", "CCSD(T)": "On restricted Hartree–Fock orbitals with a frozen core, in def2-TZVPP, plus MP2's change on going to def2-QZVPP. It isn't extrapolated to a complete basis. Transition metals' outer s and p shells, and the d shells of Ga to Br and In to I, are correlated in these valence bases with no counterpoise correction, which overbinds their saddles and complexes (by up to 26 kJ/mol, or 39%, in a few tests in MP2).", "thermal_terms": "Ideal gases at 1 bar, of rigid rotors with unscaled harmonic vibrations, each in one conformer. The entropy of modes under about 100 cm⁻¹ is damped by Grimme's formula. All the methods share these terms.", "rates": "Transition-state theory from the free reactants over each saddle, with Eckart's tunnelling. That is in series with their meeting, as hard spheres 5 Å across, and with the products' parting, by detailed balance with such a meeting (or for a single product, with its falling apart at kT/h). They're forward rates, in the limit of high pressure, with any complex in a steady state. An error of 10 kJ/mol changes one eightfold at 300 °C. The shared entropies' error can be tenfold too, and isn't in the spread."}, "known_errors": ["Against measurements on small molecules, ωB97M-V missed three of our five marks. Its reaction enthalpies are off by 7 kJ/mol on average (8%) in 27 cases with no transition metal, which passed, and by 20 (24%) in 14 with one, which missed. Its 16 rates of abstraction are off threefold on average, which passed. Its 12 other rates are off twentyfold, and their changes between like cases by 106%, which missed. The worst are its only two of transition metals: Ti(NMe2)4 with NH3 is ten million times too slow, for no known reason, and Fe(CO)4 with H2, which changes spin, 20,000 times too fast. Its 20 activation energies are off by 7 kJ/mol (42%), which missed. In that order CCSD(T), which lacks that Ti case, is off by 6%, 16%, elevenfold, eightfold and 21%. Four more cases have no calculated rate. Nearly all the rates are of silanes and germanes, and none is of Mo, W, Ru, Rh or Ir, nor of an exchange between centres, a silylation, an addition to an oxo or a transfer of O.", "In 47 random cases with a rate, most of them small, a separate search from other random starts gave one over ten times higher in 1 (2%), by 300,000 times, and over ten times lower in 2.", "DFT refines only the potential's lowest saddle for a stage, unless that fails. "], "molecules": {"MoHF5": {"spin": "singlet", "reacting_bonds": ["Mo–F 1.83 Å, order 0.94"], "charges_e": ["Mo +1.06"], "dipole_D": 0.94, "symmetry_number": 1}, "AlH3": {"spin": "singlet", "reacting_bonds": ["Al–H 1.59 Å, order 0.95"], "charges_e": ["Al +0.49"], "dipole_D": 0.0, "symmetry_number": 6}, "MoH2F4": {"spin": "singlet", "reacting_bonds": ["Mo–H 1.64 Å, order 0.93"], "charges_e": ["Mo +0.96"], "dipole_D": 1.36, "symmetry_number": 2}, "AlH2F": {"spin": "singlet", "reacting_bonds": ["Al–F 1.66 Å, order 1.08"], "charges_e": ["Al +0.61"], "dipole_D": 1.37, "symmetry_number": 2}}, "reaction_enthalpy_at_298_K_kJ_mol": {"ωB97M-V": -141.5, "PW6B95-D3(BJ)": -134.5, "PBE0-D3(BJ)": -130.3, "r²SCAN-D4": -113.4, "CCSD(T)": -147.6, "range": "34.2 kJ/mol, 26% of their mean size", "signs": "agree"}, "of_which_zero_point_kJ_mol": 2.9, "reaction_entropy_at_298_K_J_mol_K": 17.7, "ωB97M-V_reaction_free_energy_at_1_bar_kJ_mol": {"100 °C": -148.2, "200 °C": -150.0, "300 °C": -151.9, "400 °C": -153.8}, "paths": [{"whole_spin": "singlet", "tries": 64, "path": "The lowest found. A lower one may exist.", "stages": [{"no_barrier": "On the potential the free reactants can fall together into the products' complex with no barrier. ωB97X-D3(BJ) single points at 19 places on that approach, from +2 to -286 kJ/mol over those molecules in their lowest spins, show none over 4 kJ/mol, though one between two of them wouldn't show, and that functional and basis tend to bind more than ωB97M-V does."}], "lowest_complexes_found": [{"what": "the reactants' complex", "enthalpy_over_the_free_reactants_at_298_K_kJ_mol": {"ωB97M-V": -28.3, "PW6B95-D3(BJ)": -30.8, "PBE0-D3(BJ)": -28.0, "r²SCAN-D4": -33.6, "range": "5.6 kJ/mol, 19% of their mean size", "signs": "agree"}, "entropy_at_298_K_J_mol_K": -122.4, "parting": ["Mo–F 1.91 Å, order 0.62", "Al–H 1.59 Å, order 0.95"], "forming": ["Mo–H 3.81 Å, order 0.00", "Al–F 2.06 Å, order 0.23"], "charge_on_the_first_reactants_atoms_e": 0.25}]}], "rates": {"no_saddle": "The methods enter only by the reaction's free energy, so their agreement says nothing of the rate's error.", "°C": [100, 200, 300, 400], "log10_rate_constant_cm3_per_molecule_and_s": {"hard spheres": [-9.4, -9.3, -9.3, -9.2]}, "ωB97M-V_log10_chance_per_collision": [0.0, 0.0, 0.0, 0.0], "ωB97M-V_limited_at_300_°C_by": "the reactants' meeting, so this is only a ceiling, and the need to line up can make the real rate far lower"}, "doubts": ["Some of these results are doubtful; see the notes after them."], "notes_on_the_results": {"doubts": ["In ωB97X-D3(BJ) MoH2F4 has a singlet form at least 43 kJ/mol lower, in which a new H–H bond has formed, so it may not last.", "In DFT a singlet complex of the two, or a descent from their saddle, relaxed to a form with a new H–H bond, which isn't listed. So the pair may lose H2 instead of giving these products."]}, "run_times": ["search over shapes, conformers and spins, with the learned potential OrbMol-v2, 4 runs (4 to 7 atoms): 10 to 35 s each on 4 vCPUs (AMD EPYC, Intel Xeon).", "ωB97X-D3(BJ) relaxations and vibrations, and single points in four functionals, in PySCF, 3 runs (7 atoms): 213 to 799 s each on 8 vCPUs (AMD EPYC).", "ωB97X-D3(BJ) relaxations and vibrations, and single points in four functionals, in PySCF, 2 runs (4 atoms): 15 to 22 s each on 4 vCPUs (AMD EPYC).", "search for a reaction's path, with the learned potential OrbMol-v2 (11 atoms): 201 s on 16 vCPUs (AMD EPYC).", "ωB97X-D3(BJ) single points along a path, in PySCF (11 atoms): 352 s on 8 vCPUs (AMD EPYC).", "ωB97X-D3(BJ) relaxation of a complex, in PySCF (11 atoms): 1,227 s on 8 vCPUs (AMD EPYC).", "ωB97X-D3(BJ) relaxation of a complex, its vibrations, and single points in four functionals, in PySCF (11 atoms): 1,041 s on 8 vCPUs (AMD EPYC).", "CCSD(T) in a triple-zeta basis, and MP2 in that and a quadruple-zeta one, in PySCF, 2 runs (7 atoms): 337 to 765 s each on 8 vCPUs (AMD EPYC).", "CCSD(T) in a triple-zeta basis, and MP2 in that and a quadruple-zeta one, in PySCF, 2 runs (4 atoms): 7 to 49 s each on 4 vCPUs (AMD EPYC).", "search for forms with the ligands in other places, with the learned potential OrbMol-v2 (7 atoms): 39 s on 4 vCPUs (AMD EPYC)."]}